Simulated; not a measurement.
{"material": "F-43m InP(110) on Pnma SnSe(100)", "family": "junctions of semiconductors and insulators", "design": {"substrate": "SnSe", "film": "InP", "fit": 1}, "method": "One abrupt interface between two stoichiometric slabs in vacuum, at 0 K, with the film strained to the substrate. Indices are on the axes of each space group's standard setting. Each crystal was relaxed beforehand in r²SCAN+rVV10 in VASP. The learned potential PET-MAD ranked its faces and endings, and with D3 chose the arrangement, and but for magnetic metals and some other magnets set the film's thinning and inner displacements and each slab's far face, which DFT holds as they are. r²SCAN+rVV10 in our DFT code (PAW, 480 eV, dipole correction) relaxed up to 6 Å on each side of the interface, and the same atoms of each slab alone, for up to three pairs of endings. The values are those of the pair with the highest work of separation less the cost of its two cuts, which is the potential's less what the bare slabs gain in DFT. Band edges are those of the unstrained bulk crystals in HSE06, plus any spin–orbit shift from r²SCAN in VASP, lined up by the atoms' potentials in each slab's middle, and followed to the interface along any field there.", "check_against_measurements": {"summary": "The valence offsets were compared with published measurements on 103 pairs, whatever face was measured, and the conduction offsets on 40, many of them derived from measured gaps. They were 0.91 and 0.93 eV off (root mean square). Half of the valence offsets were within 0.38 eV, but 19 missed by over 1 eV, and the worst by 3.9 eV. Sorted afterwards, those with a face that is said to be made neutral by a partly filled plane, or with a warning of a field, did no better than predicting no change, and those with a gap of over 6 eV were about 1.2 eV off. The work and the dipole are unchecked. About a fifth of the library was added after this comparison: most of its magnets, ordered alloys and semimetals, every crystal of over 24 atoms, and those with Pr, Nd or a noble gas.", "properties": {"valence offset": {"bar": "missed, with a mean error in a change of 0.92 eV, against a bar of 0.35 and 1.76 for predicting no change", "least_change_taken_as_resolved": "0.95 eV"}, "conduction offset": {"bar": "missed, with a mean error in a change of 0.70 eV, against a bar of 0.35 and 1.42 for predicting no change", "least_change_taken_as_resolved": "0.95 eV"}}}, "known_limit": "Our DFT code often warns that a k-mesh, which is shifted off Γ, lacks the crystal's symmetry. For 107 bulk crystals with that warning, the HSE06 gaps were within 0.1 eV of VASP's. Its effect on the slabs is untested.", "warnings": ["Nothing tests how far the two crystals would react in time, or whether this interface could be grown. Other faces, endings or oxygen contents can give very different values."], "caution": "Some of these results are doubtful; see the notes after them.", "substrate": {"formula": "SnSe", "space_group": "Pnma", "lattice_lengths_A": [11.486, 4.112, 4.608], "face": "(100)", "cells_in_the_ending": 1, "outer_planes_before_relaxing": "Sn, Se at 0.3 Å, Se at 2.7 Å", "on_the_relaxed_bare_face": "each element's outermost atom lies at a depth of 0.0 Å for Sn and 0.3 Å for Se", "hse06_gap_eV": 0.98, "r2scan_rvv10_gap_without_spin_orbit_coupling_eV": 0.84, "spin_orbit_coupling_included": true, "bare_ionisation_energy_eV": 4.73, "bare_electron_affinity_eV": 3.74}, "film": {"formula": "InP", "space_group": "F-43m", "lattice_lengths_A": [5.886, 5.886, 5.886], "face": "(110)", "cells_in_the_ending": 1, "outer_planes_before_relaxing": "InP, InP at 2.1 Å", "on_the_relaxed_bare_face": "each element's outermost atom lies at a depth of 0.0 Å for P and 0.7 Å for In", "note": "The lattice lengths are the unstrained crystal's, and the bare levels the strained film's.", "hse06_gap_eV": 1.38, "r2scan_rvv10_gap_without_spin_orbit_coupling_eV": 1.06, "spin_orbit_coupling_included": true, "bare_ionisation_energy_eV": 5.67, "bare_electron_affinity_eV": 4.29}, "fit": "3 cells of InP(110) on 4 of SnSe(100), with [1-10] along [010], in 75.8 Å² and 130 atoms; the film is strained by +4.4% and −1.2% in the plane and −1.6% along its normal", "values": {"valence_offset_eV": -0.22, "conduction_offset_eV": 0.18, "work_of_separation_J_per_m2": 0.44, "shortest_distance_across_A": 2.67, "interface_dipole_eV": 0.73, "alignment": "straddling (type I), with the lower conduction edge in SnSe and the higher valence edge in SnSe"}, "standard_errors": {}, "definitions": {"valence_offset_eV": "The film's valence edge less the substrate's.", "conduction_offset_eV": "The film's conduction edge less the substrate's.", "work_of_separation_J_per_m2": "The energy to part the interface into two relaxed slabs, with the film still strained.", "shortest_distance_across_A": "The shortest distance between an atom of the substrate and one of the film.", "interface_dipole_eV": "How far joining raises the film's levels against the substrate's, from where a common vacuum level puts them."}, "search": ["the learned potential PET-MAD, with D3's dispersion, relaxed 32 placings, and has a work of separation of 0.45 J/m² for this one", "SnSe ends, before relaxing and in one cell of its face, in Sn, Se at 0.3 Å, Se at 2.7 Å", "InP ends, before relaxing and in one cell of its face, in InP, InP at 2.1 Å"], "other_endings": [], "bonding": "shortest distance across 2.67 Å (P–Sn, the film's atom first); contacts within 1.17 times their covalent radii and 0.7 Å of both atoms' shortest: P–Sn 2.6 per nm² at 2.67–2.73 Å, In–Se 2.6 per nm² at 2.70–2.72 Å", "structure": {"cell_A": [[4.112, 0.0, 0.0], [0.0, 18.432, 0.0], [0.0, 0.0, 57.6]], "symbols": "Sn Se Se Sn Sn Se Se Sn Sn Se Se Sn Sn Se Se Sn Sn Se Se Sn Sn Se Se Sn Sn Se Se Sn Sn Se Se Sn Sn Se Se Sn Sn Se Se Sn Sn Se Se Sn Sn Se Se Sn Sn Se Se Sn Sn Se Se Sn Sn Se Se Sn Sn Se Se Sn In P In P In P In P In P In P In P In P In P In P In P In P In P In P In P In P In P In P In P In P In P In P In P In P In P In P In P In P In P In P In P In P In P", "substrate_atoms": 64, "positions_from_the_learned_potential_A": [[3.07, 4.13, 6.85], [1.01, 2.27, 7.16], [3.07, 4.58, 9.56], [1.01, 1.81, 9.86], [3.08, 2.87, 12.62], [1.03, 0.09, 12.95], [3.08, 2.39, 15.34], [1.03, 0.56, 15.68], [3.08, 4.04, 18.36], [1.03, 2.22, 18.7], [3.08, 4.52, 21.09], [1.03, 1.74, 21.42], [3.1, 3.18, 23.72], [1.04, 0.41, 24.38], [3.11, 2.73, 27.99], [1.06, 0.85, 27.72], [3.07, 8.73, 6.85], [1.01, 6.88, 7.16], [3.07, 9.18, 9.56], [1.01, 6.42, 9.86], [3.08, 7.48, 12.62], [1.03, 4.7, 12.95], [3.08, 7.0, 15.34], [1.03, 5.17, 15.68], [3.08, 8.65, 18.36], [1.03, 6.82, 18.7], [3.08, 9.13, 21.09], [1.03, 6.35, 21.42], [3.1, 7.54, 24.26], [1.04, 4.83, 24.33], [3.1, 7.24, 27.01], [1.05, 5.39, 27.34], [3.07, 13.34, 6.85], [1.01, 11.49, 7.16], [3.07, 13.79, 9.56], [1.01, 11.03, 9.86], [3.08, 12.08, 12.62], [1.03, 9.3, 12.95], [3.08, 11.61, 15.34], [1.03, 9.78, 15.68], [3.08, 13.26, 18.36], [1.03, 11.43, 18.7], [3.08, 13.74, 21.09], [1.03, 10.96, 21.42], [3.1, 12.25, 24.14], [1.04, 9.38, 24.47], [3.1, 11.69, 26.83], [1.04, 9.85, 27.17], [3.07, 17.95, 6.85], [1.01, 16.09, 7.16], [3.07, 18.4, 9.56], [1.01, 15.63, 9.86], [3.08, 16.69, 12.62], [1.03, 13.91, 12.95], [3.08, 16.22, 15.34], [1.03, 14.39, 15.68], [3.08, 17.87, 18.36], [1.03, 16.04, 18.7], [3.08, 18.34, 21.09], [1.03, 15.56, 21.42], [3.09, 17.12, 24.04], [1.04, 14.08, 24.52], [3.1, 16.13, 27.4], [1.05, 14.18, 27.32], [3.1, 10.72, 50.08], [1.05, 5.84, 50.75], [1.05, 7.25, 48.59], [3.11, 8.77, 48.5], [3.1, 10.32, 46.43], [1.04, 5.72, 46.49], [1.04, 7.23, 44.42], [3.09, 8.76, 44.42], [3.09, 10.3, 42.37], [1.04, 5.69, 42.37], [1.04, 7.23, 40.32], [3.09, 8.76, 40.32], [3.09, 10.3, 38.27], [1.04, 5.69, 38.27], [1.04, 7.23, 36.22], [3.09, 8.76, 36.22], [3.1, 10.33, 34.21], [1.04, 5.71, 34.18], [1.05, 7.19, 32.07], [3.1, 8.72, 32.16], [3.11, 10.63, 30.54], [1.05, 5.63, 30.07], [3.1, 4.58, 50.08], [1.05, 18.12, 50.75], [1.05, 1.1, 48.59], [3.11, 2.62, 48.5], [3.1, 4.18, 46.43], [1.04, 18.01, 46.49], [1.04, 1.09, 44.42], [3.09, 2.62, 44.42], [3.09, 4.16, 42.37], [1.04, 17.98, 42.37], [1.04, 1.09, 40.32], [3.09, 2.62, 40.32], [3.09, 4.16, 38.27], [1.04, 17.98, 38.27], [1.04, 1.09, 36.22], [3.09, 2.62, 36.22], [3.1, 4.19, 34.23], [1.04, 17.93, 34.22], [1.05, 1.09, 32.25], [3.11, 2.58, 32.26], [3.11, 4.15, 30.3], [1.05, 18.14, 30.15], [3.1, 16.86, 50.08], [1.05, 11.98, 50.75], [1.05, 13.39, 48.59], [3.11, 14.91, 48.5], [3.1, 16.47, 46.43], [1.04, 11.86, 46.49], [1.04, 13.37, 44.42], [3.09, 14.91, 44.42], [3.09, 16.45, 42.37], [1.04, 11.83, 42.37], [1.04, 13.37, 40.32], [3.09, 14.91, 40.32], [3.09, 16.45, 38.27], [1.04, 11.83, 38.27], [1.04, 13.37, 36.22], [3.09, 14.91, 36.22], [3.1, 16.41, 34.14], [1.04, 11.87, 34.14], [1.05, 13.4, 32.04], [3.11, 14.94, 32.0], [3.11, 16.66, 30.06], [1.05, 11.92, 29.94]], "relaxed_positions_A": [[3.07, 4.13, 6.85], [1.01, 2.27, 7.16], [3.07, 4.58, 9.56], [1.01, 1.81, 9.86], [3.08, 2.87, 12.62], [1.03, 0.09, 12.95], [3.08, 2.39, 15.34], [1.03, 0.56, 15.68], [3.08, 4.04, 18.36], [1.03, 2.22, 18.7], [3.08, 4.52, 21.09], [1.03, 1.74, 21.42], [3.09, 3.16, 23.69], [1.03, 0.36, 24.39], [3.11, 2.68, 28.0], [1.05, 0.81, 27.71], [3.07, 8.73, 6.85], [1.01, 6.88, 7.16], [3.07, 9.18, 9.56], [1.01, 6.42, 9.86], [3.08, 7.48, 12.62], [1.03, 4.7, 12.95], [3.08, 7.0, 15.34], [1.03, 5.17, 15.68], [3.08, 8.65, 18.36], [1.03, 6.82, 18.7], [3.08, 9.13, 21.09], [1.03, 6.35, 21.42], [3.1, 7.5, 24.25], [1.04, 4.8, 24.33], [3.1, 7.22, 26.98], [1.05, 5.38, 27.33], [3.07, 13.34, 6.85], [1.01, 11.49, 7.16], [3.07, 13.79, 9.56], [1.01, 11.03, 9.86], [3.08, 12.08, 12.62], [1.03, 9.3, 12.95], [3.08, 11.61, 15.34], [1.03, 9.78, 15.68], [3.08, 13.26, 18.36], [1.03, 11.43, 18.7], [3.08, 13.74, 21.09], [1.03, 10.96, 21.42], [3.1, 12.25, 24.14], [1.04, 9.34, 24.46], [3.1, 11.67, 26.81], [1.04, 9.83, 27.16], [3.07, 17.95, 6.85], [1.01, 16.09, 7.16], [3.07, 18.4, 9.56], [1.01, 15.63, 9.86], [3.08, 16.69, 12.62], [1.03, 13.91, 12.95], [3.08, 16.22, 15.34], [1.03, 14.39, 15.68], [3.08, 17.87, 18.36], [1.03, 16.04, 18.7], [3.08, 18.34, 21.09], [1.03, 15.56, 21.42], [3.09, 17.09, 23.98], [1.04, 14.07, 24.54], [3.1, 16.12, 27.39], [1.04, 14.18, 27.33], [3.11, 10.72, 50.09], [1.06, 5.84, 50.76], [1.06, 7.25, 48.6], [3.11, 8.77, 48.51], [3.11, 10.32, 46.44], [1.05, 5.72, 46.5], [1.04, 7.23, 44.43], [3.1, 8.76, 44.43], [3.1, 10.3, 42.38], [1.05, 5.69, 42.38], [1.04, 7.23, 40.33], [3.1, 8.76, 40.33], [3.1, 10.3, 38.28], [1.05, 5.69, 38.28], [1.04, 7.23, 36.23], [3.1, 8.76, 36.23], [3.1, 10.32, 34.21], [1.05, 5.72, 34.18], [1.05, 7.19, 32.06], [3.1, 8.72, 32.15], [3.11, 10.66, 30.57], [1.05, 5.64, 30.05], [3.11, 4.58, 50.09], [1.06, 18.12, 50.76], [1.06, 1.1, 48.6], [3.11, 2.62, 48.51], [3.11, 4.18, 46.44], [1.05, 18.01, 46.5], [1.04, 1.09, 44.43], [3.1, 2.62, 44.43], [3.1, 4.16, 42.38], [1.05, 17.98, 42.38], [1.04, 1.09, 40.33], [3.1, 2.62, 40.33], [3.1, 4.16, 38.28], [1.05, 17.98, 38.28], [1.04, 1.09, 36.23], [3.1, 2.62, 36.23], [3.1, 4.2, 34.23], [1.05, 17.93, 34.22], [1.05, 1.1, 32.24], [3.1, 2.59, 32.26], [3.11, 4.14, 30.27], [1.05, 18.14, 30.14], [3.11, 16.86, 50.09], [1.06, 11.98, 50.76], [1.06, 13.39, 48.6], [3.11, 14.91, 48.51], [3.11, 16.47, 46.44], [1.05, 11.86, 46.5], [1.04, 13.37, 44.43], [3.1, 14.91, 44.43], [3.1, 16.45, 42.38], [1.05, 11.84, 42.38], [1.04, 13.37, 40.33], [3.1, 14.91, 40.33], [3.1, 16.45, 38.28], [1.05, 11.84, 38.28], [1.04, 13.37, 36.23], [3.1, 14.91, 36.23], [3.1, 16.41, 34.14], [1.05, 11.88, 34.14], [1.05, 13.42, 32.04], [3.1, 14.96, 32.0], [3.1, 16.66, 30.05], [1.05, 11.94, 29.94]], "largest_force_eV_per_A": 0.063}, "notes_on_the_results": {"warnings": ["The joined cell has rearranged, moving an atom of Se in SnSe by 1.2 Å, and another search could end elsewhere."]}, "run_times": ["structure search with the learned potential PET-MAD and D3 (130 atoms): 178 s on 16 vCPUs (AMD EPYC).", "r²SCAN+rVV10 potentials and edges of a bulk crystal in our DFT code, 2 runs (2 to 8 atoms): 13 to 18 s each on 16 vCPUs (AMD EPYC, Intel Xeon).", "HSE06 band edges of a bulk crystal in our DFT code, 2 runs (2 to 8 atoms): 15 to 19 s each on 16 vCPUs (AMD EPYC, Intel Xeon).", "r²SCAN+rVV10 relaxation of a slab in our DFT code, 3 runs (64 to 130 atoms): 90 to 287 s each on 16 vCPUs (AMD EPYC).", "r²SCAN+rVV10 single point of a slab in our DFT code, 3 runs (64 to 130 atoms): 38 to 312 s each on 16 vCPUs (AMD EPYC)."]}